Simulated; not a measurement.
{"series": "Core-level shifts of the host's atoms around native defects in wurtzite ZnO", "what_changes": "the defect, its site and its charge", "about": "These values are gathered from the members' own records, and the series may have further members that aren't given here. A pair of members is compared in the methods that have both. The methods disagree on it if two put it in opposite orders, each by more than any stated margin, and it's otherwise too close to tell if one is within that margin. Signs are counted likewise. A percentage is null where the mean size is within the margin. Agreement between methods doesn't show that they're right.", "quantities": [{"quantity": "the O 1s shift of any O that is bonded to H, or else of the defect's own O, or else of the one whose bonds it changes most, or if our count of bonds finds none, of the one within 5.5 Å that has the largest initial-state shift, against its own site in the perfect crystal (or, if it's on none, the mean of the sites), in eV", "methods_and_checks": ["Each is a ΔSCF shift in VASP, with a whole core hole, on r²SCAN's structure in a cell of 140 sites, and is positive for a higher binding energy. A small v is a vacancy. This method missed its lab check: r²SCAN's shifts of hosts' atoms were a mean 56% off those measured for the same bonds at surfaces, at interfaces and in films, mostly too large at charged defects and too small at neutral ones, and its shifts of guests were 89% off. That of Si–H in silicon had the wrong sign, and no metal's line was checked."], "members": [{"member": "O_i(0)", "note": "The O is part of the defect itself, on no site of O's own or sharing one, and has 1 O at 1.47 Å and 2 Zn at 1.94 Å.", "r²SCAN": 1.29, "HSE06": 1.43, "PBEsol": 1.2}, {"member": "Zn_i(+2)", "note": "The O is on or near a site of its own, 2.0 Å from the nearest part of the defect, and has 5 Zn at 2.03 to 2.14 Å. It was chosen for its initial-state shift.", "r²SCAN": 1.1, "HSE06": 1.19, "PBEsol": 1.03}, {"member": "v_O(+2)", "note": "The O is on or near a site of its own, 3.2 Å from the nearest part of the defect, and has 4 Zn at 1.90 to 2.01 Å. It was chosen for its initial-state shift.", "r²SCAN": 0.99, "HSE06": 1.04, "PBEsol": 0.95}, {"member": "v_O(0)", "note": "The O is on or near a site of its own, 5.2 Å from the nearest part of the defect, and has 4 Zn at 1.96 to 1.98 Å. It was chosen for its initial-state shift.", "r²SCAN": 0.04, "HSE06": 0.03, "PBEsol": 0.04}, {"member": "v_O–v_O(+2)", "note": "The O is on or near a site of its own, 3.2 Å from the nearest part of the defect, and has 4 Zn at 1.89 to 2.03 Å. It was chosen for its initial-state shift.", "r²SCAN": 0.88, "HSE06": 0.93, "PBEsol": 0.87}, {"member": "v_O–v_Zn(0)", "note": "The O is on or near a site of its own, 2.1 Å from the nearest part of the defect, and has 3 Zn at 1.88 to 1.89 Å.", "r²SCAN": -1.18, "HSE06": -1.23, "PBEsol": -1.12}, {"member": "v_Zn(-2)", "note": "The O is on or near a site of its own, 2.2 Å from the nearest part of the defect, and has 3 Zn at 1.88 to 1.89 Å.", "r²SCAN": -1.84, "HSE06": -1.91, "PBEsol": -1.77}], "agreement": {"margin": 0.1, "all methods": {"on_each_member's_sign": {"agree": 6, "disagree": 0, "too_close_to_tell": 1}, "on_each_pair's_order": {"agree": 19, "disagree": 0, "too_close_to_tell": 2}}, "HSE06 against r²SCAN": {"on_each_member's_sign": {"agree": 6, "disagree": 0, "too_close_to_tell": 1}, "on_each_pair's_order": {"agree": 21, "disagree": 0}, "mean_difference": 0.0286, "mean_absolute_difference_as_percent_of_the_mean_size": 6.3, "mean_absolute_difference_in_changes_between_members_as_percent_of_their_mean_size": 6.5}, "PBEsol against r²SCAN": {"on_each_member's_sign": {"agree": 6, "disagree": 0, "too_close_to_tell": 1}, "on_each_pair's_order": {"agree": 19, "disagree": 0, "too_close_to_tell": 2}, "mean_difference": -0.0114, "mean_absolute_difference_as_percent_of_the_mean_size": 4.6, "mean_absolute_difference_in_changes_between_members_as_percent_of_their_mean_size": 5.2}}}, {"quantity": "the Zn 2p shift of the defect's own Zn, or else of the one whose bonds it changes most, or if our count of bonds finds none, of the one within 5.5 Å that has the largest initial-state shift, against its own site in the perfect crystal (or, if it's on none, the mean of the sites), in eV", "methods_and_checks": ["Each is a ΔSCF shift in VASP, with a whole core hole, on r²SCAN's structure in a cell of 140 sites, and is positive for a higher binding energy. A small v is a vacancy. This method missed its lab check: r²SCAN's shifts of hosts' atoms were a mean 56% off those measured for the same bonds at surfaces, at interfaces and in films, mostly too large at charged defects and too small at neutral ones, and its shifts of guests were 89% off. That of Si–H in silicon had the wrong sign, and no metal's line was checked."], "members": [{"member": "O_i(0)", "note": "The Zn is on or near a site of its own, 1.9 Å from the nearest part of the defect, and has 4 O at 1.93 to 1.97 Å. It was chosen for its initial-state shift.", "r²SCAN": 0.04, "HSE06": 0.04, "PBEsol": 0.04}, {"member": "Zn_i(+2)", "note": "The Zn is part of the defect itself, on no site of Zn's own or sharing one, and has 6 O at 2.03 to 2.33 Å and 6 Zn at 2.42 to 2.68 Å.", "r²SCAN": 2.14, "HSE06": 2.2, "PBEsol": 1.95}, {"member": "v_O(+2)", "note": "The Zn is on or near a site of its own, 2.4 Å from the nearest part of the defect, and has 3 O at 1.89 to 1.90 Å.", "r²SCAN": 1.69, "HSE06": 1.81, "PBEsol": 1.6}, {"member": "v_O(0)", "note": "The Zn is on or near a site of its own, 1.7 Å from the nearest part of the defect, and has 3 O at 2.00 Å.", "r²SCAN": 0.41, "HSE06": 0.41, "PBEsol": 0.4}, {"member": "v_O–v_O(+2)", "note": "The Zn is on or near a site of its own, 1.5 Å from the nearest part of the defect, and has 2 O at 1.95 to 1.96 Å and 3 Zn at 2.63 to 2.74 Å.", "r²SCAN": 1.82, "HSE06": 1.9, "PBEsol": 1.74}, {"member": "v_O–v_Zn(0)", "note": "The Zn is on or near a site of its own, 2.4 Å from the nearest part of the defect, and has 3 O at 1.89 to 1.90 Å.", "r²SCAN": 1.07, "HSE06": 1.18, "PBEsol": 0.99}, {"member": "v_Zn(-2)", "note": "The Zn is on or near a site of its own, 3.2 Å from the nearest part of the defect, and has 4 O at 1.88 to 2.02 Å. It was chosen for its initial-state shift.", "r²SCAN": -1.01, "HSE06": -1.05, "PBEsol": -0.96}], "agreement": {"margin": 0.1, "all methods": {"on_each_member's_sign": {"agree": 6, "disagree": 0, "too_close_to_tell": 1}, "on_each_pair's_order": {"agree": 20, "disagree": 0, "too_close_to_tell": 1}}, "HSE06 against r²SCAN": {"on_each_member's_sign": {"agree": 6, "disagree": 0, "too_close_to_tell": 1}, "on_each_pair's_order": {"agree": 20, "disagree": 0, "too_close_to_tell": 1}, "mean_difference": 0.0471, "mean_absolute_difference_as_percent_of_the_mean_size": 5.0, "mean_absolute_difference_in_changes_between_members_as_percent_of_their_mean_size": 5.5}, "PBEsol against r²SCAN": {"on_each_member's_sign": {"agree": 6, "disagree": 0, "too_close_to_tell": 1}, "on_each_pair's_order": {"agree": 21, "disagree": 0}, "mean_difference": -0.0571, "mean_absolute_difference_as_percent_of_the_mean_size": 6.1, "mean_absolute_difference_in_changes_between_members_as_percent_of_their_mean_size": 6.8}}}]}